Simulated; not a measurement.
{"reaction": "ReCl5 + SiH3N(CH3)2 → Re(N(CH3)2)Cl4 + SiH3Cl", "what": "Exchange of ligands in the gas: Cl on Re changes places with N(CH3)2 on the Si of SiH3N(CH3)2.", "about": "One reaction of two uncharged molecules in the gas. The first is a precursor for atomic layer or chemical vapour deposition, a fragment of one or the product of its earlier exchanges, and the other a co-reactant, etchant, by-product or radical that it may meet. Such reactions run where doses overlap, and are only analogues of those on a surface. The reaction was listed by rule, so the same pair may react faster in another way, and its molecules may never have been made. Each is taken as a monomer, though some, such as BH3 and many of Al's, dimerise. Formulas show which atoms are joined, and no multiple bonds.", "method": {"program": "PySCF 2.15.1, in Gaussian basis sets with density fitting. Elements beyond Kr have scalar-relativistic core potentials, and lighter ones no relativity.", "search": "The learned potential OrbMol-v2 searched each molecule's shapes, conformers and spins. It sought the path from random guesses with the bonds half made, and by drawing the free molecules together, and followed each saddle down on both sides. Isomers of one complex are taken to interconvert freely.", "structures": "The lowest few forms of each molecule and the lowest path's saddles were relaxed in ωB97X-D3(BJ), in def2-TZVP with def2-SVP on C and H. So were that path's intermediates, and the reactants' complex and the deepest one where the potential binds them by over 34 kJ/mol, in one whole spin. That functional also gave the harmonic vibrations (by finite differences), the dipoles, the Mayer bond orders and the Hirshfeld charges, whose free atoms are spherical, spin-restricted Hartree–Fock ones.", "energies": "Single points on those structures in def2-TZVPD, with no counterpoise correction. ωB97M-V is the main method, and each molecule has the spin that is lowest in it. Open shells are unrestricted, and so is a singlet saddle, pair's complex or molecule with a partly filled d shell, where ωB97X-D3(BJ) finds that lower. Those states were tested for stability only in that functional, from which the others start. The d⁰ molecules of Cr, Ru and Os were tested too, unless a doubt says otherwise, but are taken as open shells only where all four functionals prefer that by 8 kJ/mol or more, since exact exchange favours it. Other singlet molecules are restricted and untested. r²SCAN has no exact exchange, and usually puts barriers too low. Spin–orbit coupling is left out, but for the levels of free O, OH and halogen atoms, which are from separate first-order PBE0 runs in our DFT code.", "thermal_terms": "Ideal gases at 1 bar, of rigid rotors with unscaled harmonic vibrations, each in one conformer. The entropy of modes under about 100 cm⁻¹ is damped by Grimme's formula. All the methods share these terms.", "rates": "Transition-state theory from the free reactants over each saddle, with Eckart's tunnelling. That is in series with their meeting, as hard spheres 5 Å across, and with the products' parting, by detailed balance with such a meeting (or for a single product, with its falling apart at kT/h). They're forward rates, in the limit of high pressure, with any complex in a steady state. An error of 10 kJ/mol changes one eightfold at 300 °C. The shared entropies' error can be tenfold too, and isn't in the spread."}, "known_errors": ["Against measurements on small molecules, ωB97M-V missed three of our five marks. Its reaction enthalpies are off by 7 kJ/mol on average (8%) in 27 cases with no transition metal, which passed, and by 20 (24%) in 14 with one, which missed. Its 16 rates of abstraction are off threefold on average, which passed. Its 12 other rates are off twentyfold, and their changes between like cases by 106%, which missed. The worst are its only two of transition metals: Ti(NMe2)4 with NH3 is ten million times too slow, for no known reason, and Fe(CO)4 with H2, which changes spin, 20,000 times too fast. Its 20 activation energies are off by 7 kJ/mol (42%), which missed. In that order CCSD(T), which lacks that Ti case, is off by 6%, 16%, elevenfold, eightfold and 21%. Four more cases have no calculated rate. Nearly all the rates are of silanes and germanes, and none is of Mo, W, Ru, Rh or Ir, nor of an exchange between centres, a silylation, an addition to an oxo or a transfer of O.", "In 47 random cases with a rate, most of them small, a separate search from other random starts gave one over ten times higher in 1 (2%), by 300,000 times, and over ten times lower in 2.", "DFT refines only the potential's lowest saddle for a stage, unless that fails. "], "molecules": {"ReCl5": {"spin": "triplet", "other_spins_over_it_kJ_mol": {"singlet, as one determinant that mixes spins (⟨S²⟩ is 1.00 in ωB97M-V), so the pure spin's gap can be twice this": {"ωB97M-V": 32.3, "PW6B95-D3(BJ)": 27.5, "PBE0-D3(BJ)": 29.9, "r²SCAN-D4": 32.7}}, "reacting_bonds": ["Re–Cl 2.29 Å, order 1.04"], "charges_e": ["Re +0.46"], "dipole_D": 0.01, "symmetry_number": 6}, "SiH3N(CH3)2": {"spin": "singlet", "reacting_bonds": ["Si–N 1.72 Å, order 1.11"], "charges_e": ["Si +0.34"], "dipole_D": 1.06, "symmetry_number": 1}, "Re(N(CH3)2)Cl4": {"spin": "triplet", "other_spins_over_it_kJ_mol": {"singlet, as one determinant that mixes spins (⟨S²⟩ is 1.00 in ωB97M-V), so the pure spin's gap can be twice this": {"ωB97M-V": 33.9, "PW6B95-D3(BJ)": 28.8, "PBE0-D3(BJ)": 31.4, "r²SCAN-D4": 33.8}}, "reacting_bonds": ["Re–N 1.83 Å, order 1.44"], "charges_e": ["Re +0.49"], "dipole_D": 5.64, "symmetry_number": 2}, "SiH3Cl": {"spin": "singlet", "reacting_bonds": ["Si–Cl 2.05 Å, order 1.13"], "charges_e": ["Si +0.34"], "dipole_D": 1.34, "symmetry_number": 3}}, "reaction_enthalpy_at_298_K_kJ_mol": {"ωB97M-V": -104.0, "PW6B95-D3(BJ)": -98.8, "PBE0-D3(BJ)": -100.9, "r²SCAN-D4": -99.6, "range": "5.2 kJ/mol, 5% of their mean size", "signs": "agree"}, "of_which_zero_point_kJ_mol": 0.7, "reaction_entropy_at_298_K_J_mol_K": -2.5, "ωB97M-V_reaction_free_energy_at_1_bar_kJ_mol": {"100 °C": -102.7, "200 °C": -101.8, "300 °C": -100.8, "400 °C": -99.8}, "paths": [{"whole_spin": "triplet", "tries": 152, "path": "The lowest found. A lower one may exist.", "stages": [{"saddle_between": "the reactants' complex and the products' complex, by descents on the potential, whose saddle is like this one", "imaginary_mode_cm-1": "128i", "enthalpy_over_the_free_reactants_at_298_K_kJ_mol": {"ωB97M-V": -15.9, "PW6B95-D3(BJ)": -13.6, "PBE0-D3(BJ)": -10.3, "r²SCAN-D4": -10.2, "range": "5.7 kJ/mol, 46% of their mean size", "signs": "agree"}, "of_which_zero_point_kJ_mol": 10.3, "entropy_at_298_K_J_mol_K": -208.0, "parting": ["Re–Cl 2.47 Å, order 0.55", "Si–N 2.11 Å, order 0.51"], "forming": ["Re–N 2.08 Å, order 0.72", "Si–Cl 2.24 Å, order 0.72"], "charge_on_the_first_reactants_atoms_e": -0.04, "spin_on_them": 1.97, "structure_Å": "Re 0.00 0.00 0.00; Cl -0.33 1.48 1.75; Cl -0.75 -1.70 1.22; Cl 1.30 1.70 -1.24; Cl 0.17 -1.41 -1.80; Cl -1.73 1.03 -1.00; C 2.77 -1.10 -0.21; H 2.34 -2.11 -0.15; H 2.79 -0.77 -1.25; H 3.80 -1.12 0.18; N 1.98 -0.14 0.62; C 2.19 -0.50 2.04; H 3.25 -0.32 2.29; H 1.56 0.12 2.69; H 1.95 -1.56 2.21; Si 2.88 1.74 0.35; H 4.16 0.97 0.32; H 2.41 2.16 1.68; H 3.34 3.02 -0.29"}], "lowest_complexes_found": [{"what": "the products' complex", "enthalpy_over_the_free_reactants_at_298_K_kJ_mol": {"ωB97M-V": -123.9, "PW6B95-D3(BJ)": -120.9, "PBE0-D3(BJ)": -120.0, "r²SCAN-D4": -115.2, "range": "8.7 kJ/mol, 7% of their mean size", "signs": "agree"}, "entropy_at_298_K_J_mol_K": -148.5, "parting": ["Re–Cl 4.15 Å, order 0.00", "Si–N 4.65 Å, order 0.00"], "forming": ["Re–N 1.83 Å, order 1.46", "Si–Cl 2.07 Å, order 1.05"], "charge_on_the_first_reactants_atoms_e": -0.29, "spin_on_them": 2.02}, {"what": "the reactants' complex", "enthalpy_over_the_free_reactants_at_298_K_kJ_mol": {"ωB97M-V": -83.1, "PW6B95-D3(BJ)": -76.7, "PBE0-D3(BJ)": -74.9, "r²SCAN-D4": -76.8, "range": "8.2 kJ/mol, 11% of their mean size", "signs": "agree"}, "entropy_at_298_K_J_mol_K": -195.3, "parting": ["Re–Cl 2.30 Å, order 1.02", "Si–N 1.81 Å, order 0.85"], "forming": ["Re–N 2.29 Å, order 0.42", "Si–Cl 3.08 Å, order 0.09"], "charge_on_the_first_reactants_atoms_e": -0.17, "spin_on_them": 1.97}]}], "rates": {"°C": [100, 200, 300, 400], "log10_rate_constant_cm3_per_molecule_and_s": {"ωB97M-V": [-15.1, -15.3, -15.4, -15.5], "PW6B95-D3(BJ)": [-15.4, -15.6, -15.6, -15.7], "PBE0-D3(BJ)": [-15.8, -15.9, -15.9, -15.9], "r²SCAN-D4": [-15.8, -15.9, -15.9, -15.9], "range": [0.7, 0.6, 0.5, 0.4]}, "ωB97M-V_log10_chance_per_collision": [-5.5, -5.8, -6.0, -6.1], "ωB97M-V_limited_at_300_°C_by": "a saddle", "ωB97M-V_tunnelling_factor_at_the_highest_saddle": [1.0, 1.0, 1.0, 1.0]}, "doubts": ["An open 5d shell has strong spin–orbit coupling, which is left out, and can move these energies by tens of kJ/mol.", "Some of these results are doubtful; see the notes after them."], "notes_on_the_results": {"doubts": ["Its highest saddle lies below the free reactants in electronic energy, where transition-state theory overstates the rate. No barrier was sought on the way into the complex before it."]}, "run_times": ["search over shapes, conformers and spins, with the learned potential OrbMol-v2, 4 runs (5 to 14 atoms): 12 to 85 s each on 4 vCPUs (AMD EPYC).", "ωB97X-D3(BJ) relaxations and vibrations, and single points in four functionals, in PySCF (6 atoms): 3,505 s on 16 vCPUs (AMD EPYC).", "ωB97X-D3(BJ) relaxations and vibrations, and single points in four functionals, in PySCF, 2 runs (5 to 13 atoms): 37 to 245 s each on 4 vCPUs (AMD EPYC).", "ωB97X-D3(BJ) relaxations and vibrations, and single points in four functionals, in PySCF (14 atoms): 7,715 s on 8 vCPUs (Intel Xeon).", "search for a reaction's path, with the learned potential OrbMol-v2, 2 runs (19 atoms): 703 to 785 s each on 16 vCPUs (AMD EPYC).", "ωB97X-D3(BJ) saddle search and vibrations, and single points in four functionals, in PySCF (19 atoms): 4,253 s on 16 vCPUs (AMD EPYC).", "ωB97X-D3(BJ) relaxation of a complex, its vibrations, and single points in four functionals, in PySCF, 2 runs (19 atoms): 3,273 to 3,554 s each on 16 vCPUs (AMD EPYC)."]}